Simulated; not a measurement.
{"formula": "Mg6Ga2N", "space_group": "Fm-3m", "property": "orbital make-up of the electronic states", "method": {"name": "r²SCAN, with Löwdin's projections of the states", "program": "our DFT code", "known_error": "In our tests on 61 crystals, our DFT code and VASP agreed within 0.05 eV on a centre and 1 point on a share nine times in ten, but another choice of orbitals often changes a share by 10 to 60% of itself, and typically moves a centre by 0.1 eV, or by 0.3 for an early metal's d and 0.7 for a metal's p."}, "notes": ["Our DFT code projects the states on free atoms' orbitals, made orthogonal by Löwdin's method, and our own script averages over energy, so counts and shares are approximate.", "A shell's centre is the mean energy of the middle 80% of its filled states, over all its element's atoms, and its marks are the means around their 10% and 90% points. Its count includes its share of the bonds, so a formally empty shell has one too.", "What a shell has below the lowest energy that is counted, as in the 2s bands of N, O and F, is left out, so its count can be short.", "Energies are from the Fermi level, and states are counted down to −12 eV, or −17 for Ga 4s. A shell may have gaps between its marks, so its centre is a mean and needn't be a level. Weight in a distant band can pull a mark far out, and the centre too.", "Densities of states are of both spins, and are converged to about 5%, except beside narrow peaks and in dips. Those at the Fermi level are averaged over about 0.1 eV, so beside a steep edge they take in its tail.", "The rest of the states lies in shells that aren't named, such as most elements' outer s, or in no orbital, as between the atoms. Most metals' empty p shells aren't projected on, so their neighbours' counts and shares take in part of that weight."], "values": {"filled_shells": {"Ga 4s": {"electrons_per_atom": 1.7, "centre_eV": -6.22, "lower_mark_eV": -8.1, "upper_mark_eV": -2.5}, "Ga 4p": {"electrons_per_atom": 3.4, "centre_eV": -2.3, "lower_mark_eV": -5.2, "upper_mark_eV": -0.4}, "N 2p": {"electrons_per_atom": 5.0, "centre_eV": -4.03, "lower_mark_eV": -5.3, "upper_mark_eV": -1.9}}, "states_at_the_fermi_level_per_eV_per_atom": 0.39, "mean_states_per_eV_per_atom_in_ranges_from_the_fermi_level": {"−1.5 to 0 eV": 0.3, "−0.3 to 0 eV": 0.38, "0 to 0.3 eV": 0.42, "0 to 1.5 eV": 0.23}, "shares_at_the_fermi_level_percent": {"Ga 4p": 58, "N 2p": 5, "Ga 4s": 3, "the rest": 34}, "states_at_the_fermi_level_per_eV_per_atom_of_its_element": {"Ga 4s": 0.053, "Ga 4p": 1.02, "N 2p": 0.18}}, "structure": {"cell": {"a": 8.575}, "sites": [["Mg", "24e", 0.2463, 0, 0], ["Ga", "8c", 0.25, 0.25, 0.25], ["N", "4a", 0, 0, 0]], "relaxed_in": "r²SCAN", "starting_structure": "a guess, made by putting other elements into a known structure and scaling its cell"}, "ground_state": {"method": "r²SCAN", "program": "our DFT code", "energy_above_hull_meV_per_atom": 56, "magnetic_order": "none"}, "notes_on_the_results": {"notes": ["Within 1.5 eV of the Fermi level the density of states, per eV and atom and averaged over about 0.1 eV, is highest (0.44) at +0.15 eV. It stays above half of that from −2.78 to +0.78 eV. Within 1.5 eV of the Fermi level it is lowest (0.030) at +1.30 eV."]}, "run_times": {"this_property": ["Our DFT code, r²SCAN single point with density of states (9 atoms, 7×7×7 k-mesh, 13×13×13 k-mesh for the density of states): 16 s on 4 vCPUs (AMD EPYC)."]}}